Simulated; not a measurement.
{"formula": "La10Sn3P3", "space_group": "P-62m", "property": "Bader charges", "method": {"name": "r²SCAN, with Bader's analysis of the density", "program": "our DFT code", "known_error": "In our tests on over 100 crystals, our DFT code's and VASP's mean charges of an element differed by 0.01 e in the median, and by about 0.3 e at most, in perchlorates, where our DFT code's match a calculation with all the electrons."}, "notes": ["Sites are numbered by element in the order of the structure's list, and are given only where an element's atoms differ by 0.05 e or more.", "A Bader charge is not an oxidation state: in a salt it's usually smaller, and in an alloy it also counts how the atoms share the space.", "Our own script averages the atoms' charges, and gives any maximum of the density on a bond between two like atoms of a non-metal or metalloid to those atoms.", "Electrons between the atoms, as in an electride, count as an atom's unless the density has a maximum there.", "The values leave out spin–orbit coupling."], "values": {"mean_charges_e": {"La": 1.14, "Sn": -1.85, "P": -1.79}, "charges_of_unlike_sites_e": {"La1": 1.18, "La2": 1.15, "La3": 1.1}, "mean_basin_volumes_Å3": {"La": 27.1, "Sn": 39.6, "P": 32.3}, "electrons_outside_the_atoms_per_formula_unit": 0.49}, "structure": {"cell": {"a": 9.209, "c": 6.724}, "sites": [["La", "3f", 0.2547, 0, 0], ["La", "3g", 0.7513, 0, 0.5], ["La", "4h", "1/3", "2/3", 0.2776], ["Sn", "3f", 0.6102, 0, 0], ["P", "3g", 0.3734, 0, 0.5]], "relaxed_in": "r²SCAN", "starting_structure": "a guess, made by putting other elements into a known structure and scaling its cell"}, "ground_state": {"method": "r²SCAN", "program": "our DFT code", "energy_above_hull_meV_per_atom": 123, "magnetic_order": "none"}, "notes_on_the_results": {"notes": ["The density has maxima away from the nuclei, whose 0.49 electrons per formula unit belong to no atom."]}, "run_times": {"this_property": ["Our DFT code, r²SCAN single point with Bader charges (16 atoms, 288 k-points): 38 s on 16 vCPUs (AMD EPYC)."]}}